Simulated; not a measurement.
{"title": "La dissolved in Ti₃SiC₂", "series": ["Guests in Ti₃SiC₂, on the Si site", "Guests in Ti₃SiC₂, on the Ti site", "La in conducting carbides, on a metal's site", "La in conducting carbides, on a non-metal's site"], "method": "Plane-wave PAW DFT in our DFT code, in a neutral periodic cell of the ideal crystal, of fixed size, at 0 K, with no zero-point energy or spin–orbit coupling. The learned potential PET-OMat-S 1.0 proposed starting structures, and gives none of the values. r²SCAN relaxed them with quicker settings: a 2×2×2 k-mesh, a smearing of 0.2 eV, coarser grids, larger cores for a host's late metals, and plane waves that fade out around 390 eV. r²SCAN's energies are single points at those structures, on a 6×6×4 mesh (interpolated from a coarser one) with that cutoff at 390 eV and a search for lower electronic and magnetic states, and are extrapolated from a smearing of 0.1 eV to none. PBEsol, RPBE and optB86b-vdW gave single points on the coarse mesh, with spin only where r²SCAN has moments and with those structures stretched to each one's own lattice, and take r²SCAN's correction for the mesh.", "definitions": "A solution energy is that of putting one guest atom in the crystal, and is positive where that costs energy. The guest comes from double hexagonal close-packed La. A removed host atom joins its own pure element (hexagonal close-packed Ti; diamond-cubic Si; diamond), so energies for different sites aren't for one equilibrium. A relaxation volume is by how much the defect would swell the crystal at a fixed shape (which the bulk modulus also assumes), from the cell's pressure. The strain energy is roughly what that swelling would take off the solution energy, and hasn't been taken off.", "known_errors": "These solution energies haven't been checked against measurements. In tests, a final mesh 1.6 times as dense moved 9 solution energies by 0.03 eV on average (0.9% of their size, and 0.06 eV at most). Cells of twice the size moved 15 solution energies by 0.05 eV on average (1.4% of their size, and 0.19 eV at most). VASP in our DFT code's place moved 9 solution energies by 0.01 eV on average (0.3% of their size, and 0.03 eV at most).", "host": {"name": "Ti₃SiC₂", "structure": "layered MAX phase", "space_group": "P6_3/mmc (194)", "r²SCAN lattice constants, Å": [3.067, 3.067, 17.681], "r²SCAN bulk modulus, GPa": 193, "supercell": "192 sites, at least 12.27 Å from their images", "formation energy, eV per atom": {"r²SCAN": -0.97, "PBEsol": -0.93, "RPBE": -0.86, "optB86b-vdW": -0.93}, "r²SCAN mean Bader charges, e": {"Ti": 1.62, "Si": -1.04, "C": -1.92}}, "sites": {"on the Ti site": {"solution energy, eV": {"against pure Ti": {"r²SCAN": 2.78, "PBEsol": 3.03, "RPBE": 2.72, "optB86b-vdW": 2.96}}, "agreement": "r²SCAN, PBEsol, RPBE and optB86b-vdW put it from 2.72 to 3.03 eV, a spread of 11% of r²SCAN's value.", "in r²SCAN": {"guest's nearest atoms' distances, Å": {"C": [2.6, 2.6, 2.6], "Si": [2.99, 2.99, 3.0], "Ti": [3.23, 3.23, 3.23, 3.23, 3.23, 3.23, 3.36]}, "guest's Bader charge, e": 1.38, "guest's Bader volume, Å³": 20.0, "guest's moment, μB": 0.0, "relaxation volume, Å³": 15.6, "those distances in the perfect crystal, Å": {"C": [2.09, 2.09, 2.09], "Si": [2.7, 2.7, 2.7]}, "guest's distance from the site, Å": 0.77, "largest move of a host atom, Å": 0.94, "strain energy of the fixed cell, eV": 0.06, "atoms around the guest (x y z from it, Å)": "C -1.58 0.92 1.85; C 0.00 -1.83 1.85; C 1.59 0.92 1.85; Si 0.00 2.70 -1.28; Si -2.34 -1.35 -1.27; Si 2.35 -1.36 -1.27; Ti -1.54 -2.72 0.80; Ti -3.13 0.02 0.81; Ti -1.58 2.70 0.81; Ti 1.58 2.70 0.80; Ti 1.55 -2.72 0.81; Ti 3.13 0.02 0.81; Ti 0.00 0.00 -3.36", "each Wyckoff site's energy over the lowest, with the quicker settings, eV": [["2a", 4.34], ["4f", 0.0]]}}, "on the Si site": {"solution energy, eV": {"against pure Si": {"r²SCAN": 2.81, "PBEsol": 2.87, "RPBE": 2.8, "optB86b-vdW": 2.75}}, "agreement": "r²SCAN, PBEsol, RPBE and optB86b-vdW put it from 2.75 to 2.87 eV, a spread of 4% of r²SCAN's value.", "in r²SCAN": {"guest's nearest atoms' distances, Å": {"Ti": [2.81, 2.81, 2.82, 2.82, 2.82, 2.83], "Si": [3.1, 3.1, 3.1, 3.11, 3.11, 3.11], "C": [3.64, 3.64, 3.65, 3.65, 3.65, 3.65]}, "guest's Bader charge, e": 0.32, "guest's Bader volume, Å³": 22.1, "guest's moment, μB": 0.0, "relaxation volume, Å³": 13.7, "those distances in the perfect crystal, Å": {"Ti": [2.7, 2.7, 2.7, 2.7, 2.7, 2.7], "Si": [3.07, 3.07, 3.07, 3.07, 3.07, 3.07]}, "guest's distance from the site, Å": 0.01, "largest move of a host atom, Å": 0.15, "strain energy of the fixed cell, eV": 0.05, "atoms around the guest (x y z from it, Å)": "Ti 0.00 -1.83 2.13; Ti 0.00 -1.83 -2.14; Ti 1.59 0.92 2.13; Ti 1.59 0.92 -2.14; Ti -1.60 0.92 2.14; Ti -1.60 0.92 -2.14; Si -1.44 -2.75 0.00; Si 1.44 -2.75 0.00; Si 3.10 0.14 0.00; Si 1.66 2.63 0.00; Si -1.68 2.62 0.00; Si -3.11 0.14 0.00"}}}, "run_times": ["r²SCAN relaxation of the perfect supercell, in our DFT code (192 atoms): 189 s on 16 vCPUs (AMD EPYC).", "r²SCAN single points at the full cutoff, on the fine mesh with a search for lower electronic states, and on the coarse mesh, in our DFT code (192 atoms): 1,131 s on 32 vCPUs (AMD EPYC).", "single points in PBEsol, RPBE, optB86b-vdW, in our DFT code (192 atoms): 349 s on 8 vCPUs (AMD EPYC).", "relaxations of a reference crystal or molecule in each functional, in our DFT code, 10 runs (2 to 12 atoms): 4 to 38 s each on 8 vCPUs (AMD EPYC).", "a search for single sites' forms with the learned potential PET-OMat-S 1.0, which only proposes structures, 2 runs (192 atoms): 71 to 114 s each on 4 vCPUs (Intel Xeon).", "r²SCAN relaxations of one site, in our DFT code, 2 runs (192 atoms): 220 to 532 s each on 8 vCPUs (AMD EPYC 9755).", "r²SCAN single points at the full cutoff, on the fine mesh with a search for lower electronic states, and on the coarse mesh, in our DFT code, 2 runs (192 atoms): 54 to 56 s each on one H100.", "single points in PBEsol, RPBE, optB86b-vdW, in our DFT code, 2 runs (192 atoms): 14 to 15 s each on one H100."]}